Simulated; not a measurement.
{"formula": "LaPt2AuSi", "space_group": "P4/nmm", "property": "plasma frequency and Fermi velocity", "method": {"name": "r²SCAN", "program": "The DFT code and BoltzTraP2 26.3.1", "known_error": "In our tests on 28 metals, its plasma frequencies missed the measured ones by 13% in the median and were mostly too high, most of all in the magnets Fe and FeSn, at 1.7 and 2.6 times the measured."}, "notes": ["BoltzTraP2 interpolated the bands from 1734 irreducible k-points. The sums over the Fermi surface are at 300 K, without spin–orbit coupling. The plasma frequency is Drude's, unscreened. All electrons are taken to have one mean free path λ, which isn't calculated. Correlations that make electrons heavier are left out."], "values": {"plasma_frequency_eV": 4.35, "rms_fermi_velocity_1e5_m_per_s": 5.57, "resistivity_times_mean_free_path_1e-16_ohm_m2": 15.3, "lowest_plasma_frequency_eV": 3.67, "highest_plasma_frequency_eV": 4.65, "resistivity_times_mean_free_path_along_best_axis_1e-16_ohm_m2": 12.8, "resistivity_times_mean_free_path_along_worst_axis_1e-16_ohm_m2": 24.5}, "structure": {"origin_choice": 2, "cell": {"a": 4.205, "c": 10.997}, "sites": [["La", "2c", 0.25, 0.25, 0.2525], ["Pt", "2a", 0.75, 0.25, 0], ["Pt", "2c", 0.25, 0.25, 0.6739], ["Au", "2b", 0.75, 0.25, 0.5], ["Si", "2c", 0.25, 0.25, 0.8856]], "relaxed_in": "r²SCAN", "starting_structure": "a guess, made by putting other elements into another crystal's structure, and relaxing or resizing it with learned potentials"}, "ground_state": {"method": "r²SCAN", "program": "dft", "energy_above_hull_meV_per_atom": 0, "magnetic_order": "none"}, "notes_on_the_results": {"notes": ["The plasma frequency is 4.65 eV in the ab plane and 3.67 along c, with a root mean square of 4.35. On their own k-mesh, these sums have 0.45 states per eV and atom at the Fermi level.", "The resistivity times λ is 12.8 × 10⁻¹⁶ Ω m² in the ab plane and 24.5 along c, with a harmonic mean of 15.3."]}, "run_times": {"this_property": ["r²SCAN single point with band energies (10 atoms, 256 k-points, bands at 50 k-points): 18 s on 4 vCPUs (AMD EPYC).", "r²SCAN single point with band energies, 9 runs (10 atoms, 256 k-points): from 10 s (bands at 320 k-points) to 25 s (bands at 867 k-points) on 16 vCPUs (AMD EPYC), summing to 2.5 min.", "BoltzTraP2, band interpolation and Boltzmann transport, 5 runs (10 atoms, 8 bands): from 4 s (50 irreducible k-points) to 25 s (1,734 irreducible k-points) on 4 vCPUs (AMD EPYC), summing to 46 s.", "Together these used 43 vCPU-minutes."]}}